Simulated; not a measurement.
{"material": "Fm-3m Au(100) on C2/m Ga₂O₃(100)", "family": "metals on semiconductors and insulators", "design": {"substrate": "Ga2O3", "film": "Au", "fit": 1}, "method": "One abrupt interface between two stoichiometric slabs in vacuum, at 0 K, with the film strained to the substrate. Indices are on the axes of each space group's standard setting. Each crystal was relaxed beforehand in r²SCAN+rVV10 in VASP. The learned potential PET-MAD ranked its faces and endings, and with D3 chose the arrangement, and but for magnetic metals and some other magnets set the film's thinning and inner displacements and each slab's far face, which DFT holds as they are. r²SCAN+rVV10 in our DFT code (PAW, 480 eV, dipole correction) relaxed up to 6 Å on each side of the interface, and the same atoms of each slab alone, for up to three pairs of endings. The values are those of the pair with the highest work of separation less the cost of its two cuts, which is the potential's less what the bare slabs gain in DFT. Band edges are those of the unstrained bulk crystals in HSE06, plus any spin–orbit shift from r²SCAN in VASP, lined up by the atoms' potentials in each slab's middle, and followed to the interface along any field there.", "check_against_measurements": {"summary": "The barriers were compared with published measurements on 249 pairs, whatever face was measured and with a pair's two barriers related by its measured gap, and were 0.45 eV off for electrons and 0.53 for holes (root mean square), with the largest misses on wide gaps. Their differences between two substrates under one metal beat predicting none, though for electrons only narrowly without the gaps of over 5 eV, but those between two metals on one substrate didn't: they were 0.44 eV off against 0.38, though 70% of those measured at 0.2 eV or more had the right sign. The works were compared with those of 62 pairs, mostly from liquid drops on ceramics or glass and then raised by 28% (the median by which the solid metals' calculated surface energies exceed their liquids' measured surface tensions), and were 0.76 J/m² too high on average, most of all on nitrides, SiC and diamond, and their differences were worse than predicting none (1.04 against 0.54 J/m²). The dipole is unchecked. Where two metals' barriers were calculated to differ by 0.65 eV or more, the measured difference was typically a third of that, so a ranking of metals is the calculation's, and may not hold in real contacts. The 25 electron barriers that were calculated at 0.6 eV or less, with 1.5 eV or more for holes, were 0.5 eV too low on average. About a fifth of the library was added after this comparison: most of its magnets, ordered alloys and semimetals, every crystal of over 24 atoms, and those with Pr, Nd or a noble gas. Eleven electron barriers with those metals, seven of them Cr's, were then 0.77 eV off, or 0.43 without Cr on BN, which was 2.2 eV too low. Three more were stopped unfinished.", "properties": {"electron barrier": {"bar": "missed, with an error in a change of substrate of 0.63 eV, against a bar of 0.40 and 1.31 for predicting no change", "least_change_taken_as_resolved": "0.65 eV"}, "hole barrier": {"bar": "missed, with an error in a change of substrate of 0.80 eV, against a bar of 0.40 and 1.71 for predicting no change", "least_change_taken_as_resolved": "0.8 eV"}}, "failed": {"a barrier's change between two metals on one substrate": "an error of 0.44 eV, against a bar of 0.40 and 0.38 for predicting no change", "work of separation": "an error in a change of 1.04 J/m², against a bar of 0.45 and 0.54 for predicting no change"}}, "warnings": ["Nothing tests how far the two crystals would react in time, or whether this interface could be grown. Other faces, endings or oxygen contents can give very different values."], "caution": "Some of these results are doubtful; see the notes after them.", "substrate": {"formula": "Ga2O3", "space_group": "C2/m", "lattice_lengths_A": [12.235, 3.04, 5.807], "face": "(100)", "cells_in_the_ending": 1, "outer_planes_before_relaxing": "GaO₂, Ga at 1.0 Å, O₂ at 2.1 Å", "on_the_relaxed_bare_face": "each element's outermost atom lies at a depth of 0.0 Å for O and 0.3 Å for Ga", "hse06_gap_eV": 4.17, "r2scan_rvv10_gap_without_spin_orbit_coupling_eV": 2.97, "spin_orbit_coupling_included": true, "bare_ionisation_energy_eV": 8.14, "bare_electron_affinity_eV": 3.97}, "film": {"formula": "Au", "space_group": "Fm-3m", "lattice_lengths_A": [4.112, 4.112, 4.112], "face": "(100)", "cells_in_the_ending": 1, "outer_planes_before_relaxing": "Au, Au at 2.1 Å", "note": "The lattice lengths are the unstrained crystal's, and the bare levels the strained film's.", "bare_work_function_eV": 5.08}, "fit": "2 cells of Au(100) on 1 of Ga₂O₃(100), with [011] along [010], in 17.7 Å² and 52 atoms; the film is strained by +4.5% and −0.1% in the plane and −4.0% along its normal", "values": {"electron_barrier_eV": 0.38, "hole_barrier_eV": 3.79, "work_of_separation_J_per_m2": 0.69, "shortest_distance_across_A": 2.69, "interface_dipole_eV": 0.73}, "standard_errors": {"electron_barrier_eV": 0.2, "hole_barrier_eV": 0.2, "interface_dipole_eV": 0.2}, "definitions": {"electron_barrier_eV": "The substrate's conduction edge less the Fermi level.", "hole_barrier_eV": "The Fermi level less the substrate's valence edge.", "work_of_separation_J_per_m2": "The energy to part the interface into two relaxed slabs, with the film still strained.", "shortest_distance_across_A": "The shortest distance between an atom of the substrate and one of the film.", "interface_dipole_eV": "How far joining raises the film's levels against the substrate's, from where a common vacuum level puts them.", "standard_errors": "Rough allowances for tied endings, a field in a slab, charge in r²SCAN's bands or a semimetal's gap on the k-mesh. They aren't statistical, and leave out the method's own error."}, "search": ["the learned potential PET-MAD, with D3's dispersion, relaxed 32 placings, and has a work of separation of 0.71 J/m² for this one", "Ga₂O₃ ends, before relaxing and in one cell of its face, in GaO₂, Ga at 1.0 Å, O₂ at 2.1 Å"], "other_endings": [], "bonding": "shortest distance across 2.69 Å (Au–O, the film's atom first); contacts within 1.17 times their covalent radii and 0.7 Å of both atoms' shortest: none", "structure": {"cell_A": [[3.04, 0.0, 0.0], [0.0, 5.807, 0.0], [0.0, 0.0, 48.0]], "symbols": "O O Ga Ga O O Ga Ga O O O O Ga Ga O O Ga Ga O O O O Ga Ga O O Ga Ga O O O O Ga Ga O O Ga Ga O O Au Au Au Au Au Au Au Au Au Au Au Au", "substrate_atoms": 40, "positions_from_the_learned_potential_A": [[1.52, 1.22, 6.82], [1.52, 4.52, 6.83], [3.04, 5.78, 7.09], [1.52, 2.87, 7.69], [3.04, 2.85, 8.76], [3.04, 5.8, 8.98], [1.52, 5.77, 10.0], [3.04, 2.96, 10.7], [1.52, 4.15, 10.84], [1.52, 1.57, 10.91], [0.0, 2.75, 12.73], [3.04, 0.14, 12.82], [1.52, 1.35, 12.9], [0.0, 4.34, 13.7], [1.52, 4.3, 14.74], [1.52, 1.48, 14.83], [0.0, 1.44, 15.87], [1.52, 4.43, 16.67], [0.0, 5.64, 16.75], [0.0, 3.03, 16.84], [1.52, 4.21, 18.67], [1.52, 1.6, 18.76], [0.0, 2.81, 18.84], [1.52, 5.8, 19.65], [0.0, 5.76, 20.68], [0.0, 2.94, 20.77], [1.52, 2.9, 21.81], [3.04, 0.08, 22.61], [1.52, 1.29, 22.69], [1.52, 4.49, 22.78], [0.0, 5.66, 24.63], [0.0, 3.09, 24.71], [1.52, 4.28, 24.77], [0.0, 1.46, 25.52], [1.52, 1.43, 26.56], [1.52, 4.38, 26.75], [0.0, 4.37, 27.78], [1.52, 1.46, 28.44], [3.04, 2.72, 28.69], [3.04, 0.2, 28.71], [1.6, 4.35, 41.18], [0.07, 5.8, 39.23], [1.6, 4.35, 37.24], [0.08, 0.0, 35.26], [1.61, 4.36, 33.27], [0.1, 5.8, 31.31], [1.6, 1.45, 41.18], [0.07, 2.9, 39.23], [1.6, 1.45, 37.24], [0.08, 2.9, 35.26], [1.61, 1.45, 33.27], [0.1, 2.91, 31.32]], "relaxed_positions_A": [[1.52, 1.22, 6.82], [1.52, 4.52, 6.83], [3.04, 5.78, 7.09], [1.52, 2.87, 7.69], [3.04, 2.85, 8.76], [3.04, 5.8, 8.98], [1.52, 5.77, 10.0], [3.04, 2.96, 10.7], [1.52, 4.15, 10.84], [1.52, 1.57, 10.91], [0.0, 2.75, 12.73], [3.04, 0.14, 12.82], [1.52, 1.35, 12.9], [0.0, 4.34, 13.7], [1.52, 4.3, 14.74], [1.52, 1.48, 14.83], [0.0, 1.44, 15.87], [1.52, 4.43, 16.67], [0.0, 5.64, 16.75], [0.0, 3.03, 16.84], [1.52, 4.21, 18.67], [1.52, 1.6, 18.76], [0.0, 2.81, 18.84], [1.52, 5.8, 19.65], [0.0, 5.76, 20.68], [0.0, 2.94, 20.77], [1.52, 2.9, 21.81], [3.04, 0.08, 22.61], [1.52, 1.29, 22.69], [1.52, 4.49, 22.78], [-0.0, 5.66, 24.61], [-0.0, 3.08, 24.68], [1.52, 4.28, 24.78], [-0.0, 1.46, 25.53], [1.52, 1.43, 26.55], [1.52, 4.38, 26.73], [-0.0, 4.37, 27.78], [1.52, 1.46, 28.46], [3.04, 2.72, 28.64], [3.04, 0.2, 28.66], [1.61, 4.35, 41.19], [0.09, 5.8, 39.24], [1.61, 4.35, 37.24], [0.1, -0.0, 35.26], [1.62, 4.35, 33.27], [0.11, 5.8, 31.35], [1.61, 1.44, 41.19], [0.09, 2.89, 39.24], [1.61, 1.45, 37.24], [0.1, 2.9, 35.26], [1.62, 1.45, 33.28], [0.11, 2.9, 31.35]], "largest_force_eV_per_A": 0.071}, "notes_on_the_results": {"known_limit": "Against measurements of liquid metals on crystals with a gap, this method's works of separation did worse than predicting no change. They are those of ideal, clean faces, and can be many times the measured ones, above all on diamond, SiC and nitrides. Our DFT code often warns that a k-mesh, which is shifted off Γ, lacks the crystal's symmetry. For 107 bulk crystals with that warning, the HSE06 gaps were within 0.1 eV of VASP's. Its effect on the slabs is untested. ", "warnings": ["The Fermi level has reached r²SCAN's own conduction band, whose carriers hold it back, so the barriers are less sure. The edges are read just behind the relaxed atoms."]}, "run_times": ["structure search with the learned potential PET-MAD and D3 (52 atoms): 156 s on 16 vCPUs (AMD EPYC).", "r²SCAN+rVV10 potentials and edges of a bulk crystal in our DFT code (10 atoms): 6 s on 16 vCPUs (AMD EPYC).", "HSE06 band edges of a bulk crystal in our DFT code (10 atoms): 10 s on 16 vCPUs (AMD EPYC).", "r²SCAN+rVV10 relaxation of a slab in our DFT code, 3 runs (12 to 52 atoms): 21 to 252 s each on 16 vCPUs (AMD EPYC, Intel Xeon).", "r²SCAN+rVV10 single point of a slab in our DFT code, 3 runs (12 to 52 atoms): 17 to 90 s each on 16 vCPUs (AMD EPYC, Intel Xeon)."]}